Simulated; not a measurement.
{"material": "amorphous Al₄₈Si₄₀La₁₂ oxide", "family": "silicate, aluminate and oxynitride glasses", "design": {"Al": 48, "Mg": 0, "Sr": 0, "La": 12, "Y": 0, "Sc": 0, "Ta": 0, "Ti": 0, "nitrogen": 0}, "nominal_atomic_percent": {"Al": 17.78, "Si": 14.81, "La": 4.44, "O": 62.96}, "method": "One small cell of this glass, which a learned potential quenched from the melt. r²SCAN in the DFT code relaxed the atoms without spin, in a cell whose volume the potential had set, and HSE06 was run on the result. A gap lies between a cell's highest filled and lowest empty levels at Γ, so tail and defect states count. The formation energy is from the elements' crystals and O₂ and N₂ molecules, with no correction. The quench is many orders of magnitude faster than any real melt's, and the glass has no hydrogen or pores, so a deposited film may be denser or lighter. This composition may crystallise or unmix when it is really melted.", "check_against_measurements": "None of these values has been checked against measurements.", "atoms_in_the_cell": {"Al": 15, "La": 3, "O": 51, "Si": 12}, "shows_crystalline_order": false, "formation_energy_ev_per_atom": -3.109, "r2scan_gap_ev": 4.145, "hse06_gap_ev": 5.706, "relaxation": {"converged": true, "steps": 6, "energy_change_ev": -0.08, "largest_force_left_ev_per_angstrom": 0.032}, "structure_from_the_learned_potential": {"cubic_cell_side_angstrom": 10.287, "positions_angstrom": {"Al": [[7.448, 6.01, 6.721], [1.258, 8.719, 2.389], [3.861, 7.793, 6.407], [1.867, 9.66, 6.108], [2.009, 3.104, 1.384], [10.198, 4.897, 8.06], [8.385, 3.145, 7.529], [8.278, 1.403, 4.884], [9.409, 0.686, 2.075], [8.246, 5.882, 1.952], [4.309, 7.902, 9.474], [1.369, 6.965, 4.561], [7.315, 8.638, 8.738], [9.308, 0.315, 7.442], [4.964, 9.961, 7.5]], "La": [[4.713, 6.613, 2.651], [3.177, 4.978, 9.35], [0.855, 9.029, 9.517]], "O": [[10.181, 6.471, 8.805], [8.661, 8.309, 9.892], [1.65, 2.469, 2.917], [0.995, 5.602, 5.53], [7.85, 9.75, 7.622], [7.912, 10.071, 2.197], [3.737, 3.422, 1.087], [2.331, 8.034, 5.562], [5.448, 1.739, 10.073], [3.719, 7.053, 8.038], [1.793, 0.563, 4.859], [8.761, 4.812, 6.995], [9.639, 3.372, 8.853], [7.571, 7.382, 5.664], [4.424, 3.542, 8.469], [7.005, 3.016, 8.432], [1.509, 4.771, 0.991], [7.502, 6.845, 8.333], [3.281, 9.178, 10.222], [0.439, 8.18, 3.778], [7.075, 4.853, 2.691], [7.323, 2.758, 4.433], [7.341, 7.392, 1.957], [5.099, 4.297, 4.052], [9.855, 5.699, 2.561], [7.626, 10.109, 5.07], [1.409, 2.343, 10.219], [3.059, 8.823, 2.504], [3.882, 0.916, 1.669], [5.464, 9.09, 1.43], [9.294, 2.058, 0.993], [1.039, 2.984, 5.396], [8.914, 1.799, 6.52], [3.375, 4.255, 5.936], [2.178, 6.178, 3.114], [4.39, 6.629, 0.382], [8.369, 5.587, 0.241], [1.492, 4.363, 7.644], [5.601, 8.936, 8.873], [6.124, 8.573, 3.752], [5.433, 8.842, 6.182], [9.749, 1.345, 3.802], [0.441, 9.634, 7.115], [5.321, 1.301, 7.449], [0.489, 10.011, 1.498], [9.891, 0.808, 9.05], [3.278, 9.569, 7.216], [5.901, 2.505, 2.281], [4.395, 6.545, 5.178], [6.049, 5.009, 6.454], [1.054, 7.412, 1.1]], "Si": [[1.758, 4.288, 6.018], [6.438, 3.56, 3.38], [5.545, 2.419, 8.568], [4.793, 2.181, 1.175], [6.816, 8.744, 5.252], [1.046, 1.828, 4.241], [8.714, 6.719, 9.491], [3.911, 9.63, 1.397], [6.871, 8.881, 2.296], [4.76, 4.985, 5.513], [10.119, 2.181, 9.912], [1.013, 5.99, 1.94]]}}, "structure_relaxed_by_dft": {"cubic_cell_side_angstrom": 10.287, "positions_angstrom": {"Al": [[7.437, 5.992, 6.709], [1.236, 8.734, 2.405], [3.858, 7.794, 6.426], [1.87, 9.664, 6.104], [1.99, 3.107, 1.371], [10.205, 4.883, 8.011], [8.374, 3.13, 7.537], [8.254, 1.402, 4.879], [9.388, 0.711, 2.062], [8.265, 5.885, 1.957], [4.32, 7.91, 9.506], [1.362, 6.978, 4.553], [7.324, 8.627, 8.725], [9.304, 0.299, 7.433], [4.977, 9.983, 7.499]], "La": [[4.681, 6.613, 2.666], [3.167, 4.977, 9.344], [0.872, 9.076, 9.536]], "O": [[10.179, 6.448, 8.765], [8.687, 8.302, 9.86], [1.624, 2.439, 2.887], [1.018, 5.602, 5.526], [7.842, 9.744, 7.614], [7.892, 10.089, 2.189], [3.724, 3.411, 1.076], [2.34, 8.039, 5.564], [5.403, 1.707, 10.074], [3.711, 7.074, 8.068], [1.758, 0.542, 4.83], [8.755, 4.785, 6.964], [9.653, 3.369, 8.834], [7.56, 7.357, 5.643], [4.495, 3.59, 8.501], [7.045, 2.984, 8.517], [1.507, 4.784, 0.982], [7.504, 6.828, 8.324], [3.292, 9.205, 10.238], [0.421, 8.197, 3.792], [7.075, 4.867, 2.686], [7.298, 2.766, 4.438], [7.355, 7.402, 1.933], [5.094, 4.315, 4.041], [9.874, 5.726, 2.581], [7.651, 10.089, 5.06], [1.404, 2.336, 10.204], [3.043, 8.823, 2.515], [3.877, 0.92, 1.713], [5.454, 9.078, 1.439], [9.286, 2.087, 0.993], [1.043, 2.981, 5.379], [8.893, 1.784, 6.519], [3.389, 4.229, 5.927], [2.188, 6.188, 3.115], [4.372, 6.622, 0.401], [8.416, 5.591, 0.244], [1.501, 4.332, 7.625], [5.609, 8.944, 8.881], [6.13, 8.57, 3.756], [5.449, 8.837, 6.2], [9.722, 1.357, 3.797], [0.456, 9.636, 7.137], [5.353, 1.324, 7.448], [0.469, 10.022, 1.495], [9.857, 0.806, 9.055], [3.289, 9.587, 7.216], [5.911, 2.518, 2.262], [4.401, 6.533, 5.212], [6.059, 4.965, 6.446], [1.073, 7.426, 1.103]], "Si": [[1.774, 4.28, 6.009], [6.427, 3.572, 3.372], [5.565, 2.418, 8.597], [4.773, 2.176, 1.184], [6.819, 8.734, 5.254], [1.028, 1.827, 4.226], [8.73, 6.708, 9.48], [3.906, 9.636, 1.424], [6.87, 8.883, 2.305], [4.762, 4.973, 5.513], [10.111, 2.179, 9.907], [1.028, 6.0, 1.938]]}}, "run_times": ["a learned potential's quench at 7 K/ps in LAMMPS, 4 melts to a run, 4 runs (397 to 402 atoms): 2,901 to 3,005 s each on 4 vCPUs (Intel Xeon).", "a learned potential's quench of 6 small cells in LAMMPS (81 atoms): 222 s on 4 vCPUs (AMD EPYC).", "r²SCAN relaxation, 6 runs (81 atoms): 28 to 58 s each on 16 vCPUs (Intel Xeon).", "r²SCAN single point, 6 runs (81 atoms): 9 to 14 s each on 16 vCPUs (Intel Xeon).", "HSE06 single point, 6 runs (81 atoms): 19 to 37 s each on 16 vCPUs (Intel Xeon)."]}